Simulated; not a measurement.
{"reaction": "RhCl(CO)2 + CH3CH(CH3)OH → Rh(CH3CH(CH3)O)(CO)2 + HCl", "what": "Protolysis in the gas: the CH3CH(CH3)O of CH3CH(CH3)OH takes the place of Cl on Rh, and that leaves with its H.", "abbreviations": {"CH3CH(CH3)O": "isopropoxide"}, "about": "One reaction of two uncharged molecules in the gas. The first is a precursor for atomic layer or chemical vapour deposition, a fragment of one or the product of its earlier exchanges, and the other a co-reactant, etchant, by-product or radical that it may meet. Such reactions run where doses overlap, and are only analogues of those on a surface. The reaction was listed by rule, so the same pair may react faster in another way, and its molecules may never have been made. Each is taken as a monomer, though some, such as BH3 and many of Al's, dimerise. Formulas show which atoms are joined, and no multiple bonds.", "method": {"program": "PySCF 2.15.1, in Gaussian basis sets with density fitting. Elements beyond Kr have scalar-relativistic core potentials, and lighter ones no relativity.", "search": "The learned potential OrbMol-v2 searched each molecule's shapes, conformers and spins. It sought the path from random guesses with the bonds half made, and by drawing the free molecules together, and followed each saddle down on both sides. Isomers of one complex are taken to interconvert freely.", "structures": "The lowest few forms of each molecule and the lowest path's saddles were relaxed in ωB97X-D3(BJ), in def2-TZVP with def2-SVP on C and H. So were that path's intermediates, and the reactants' complex and the deepest one where the potential binds them by over 34 kJ/mol, in one whole spin. That functional also gave the harmonic vibrations (by finite differences), the dipoles, the Mayer bond orders and the Hirshfeld charges, whose free atoms are spherical, spin-restricted Hartree–Fock ones.", "energies": "Single points on those structures in def2-TZVPD, with no counterpoise correction. ωB97M-V is the main method, and each molecule has the spin that is lowest in it. Open shells are unrestricted, and so is a singlet saddle, pair's complex or molecule with a partly filled d shell, where ωB97X-D3(BJ) finds that lower. Those states were tested for stability only in that functional, from which the others start. The d⁰ molecules of Cr, Ru and Os were tested too, unless a doubt says otherwise, but are taken as open shells only where all four functionals prefer that by 8 kJ/mol or more, since exact exchange favours it. Other singlet molecules are restricted and untested. r²SCAN has no exact exchange, and usually puts barriers too low. Spin–orbit coupling is left out, but for the levels of free O, OH and halogen atoms, which are from separate first-order PBE0 runs in our DFT code.", "CCSD(T)": "On restricted Hartree–Fock orbitals with a frozen core, in def2-TZVPP, plus MP2's change on going to def2-QZVPP. It isn't extrapolated to a complete basis. Transition metals' outer s and p shells, and the d shells of Ga to Br and In to I, are correlated in these valence bases with no counterpoise correction, which overbinds their saddles and complexes (by up to 26 kJ/mol, or 39%, in a few tests in MP2).", "thermal_terms": "Ideal gases at 1 bar, of rigid rotors with unscaled harmonic vibrations, each in one conformer. The entropy of modes under about 100 cm⁻¹ is damped by Grimme's formula. All the methods share these terms.", "rates": "Transition-state theory from the free reactants over each saddle, with Eckart's tunnelling. That is in series with their meeting, as hard spheres 5 Å across, and with the products' parting, by detailed balance with such a meeting (or for a single product, with its falling apart at kT/h). They're forward rates, in the limit of high pressure, with any complex in a steady state. An error of 10 kJ/mol changes one eightfold at 300 °C. The shared entropies' error can be tenfold too, and isn't in the spread."}, "known_errors": ["Against measurements on small molecules, ωB97M-V missed three of our five marks. Its reaction enthalpies are off by 7 kJ/mol on average (8%) in 27 cases with no transition metal, which passed, and by 20 (24%) in 14 with one, which missed. Its 16 rates of abstraction are off threefold on average, which passed. Its 12 other rates are off twentyfold, and their changes between like cases by 106%, which missed. The worst are its only two of transition metals: Ti(NMe2)4 with NH3 is ten million times too slow, for no known reason, and Fe(CO)4 with H2, which changes spin, 20,000 times too fast. Its 20 activation energies are off by 7 kJ/mol (42%), which missed. In that order CCSD(T), which lacks that Ti case, is off by 6%, 16%, elevenfold, eightfold and 21%. Four more cases have no calculated rate. Nearly all the rates are of silanes and germanes, and none is of Mo, W, Ru, Rh or Ir, nor of an exchange between centres, a silylation, an addition to an oxo or a transfer of O.", "In 47 random cases with a rate, most of them small, a separate search from other random starts gave one over ten times higher in 1 (2%), by 300,000 times, and over ten times lower in 2.", "DFT refines only the potential's lowest saddle for a stage, unless that fails. "], "molecules": {"RhCl(CO)2": {"spin": "singlet", "reacting_bonds": ["Rh–Cl 2.24 Å, order 0.84"], "charges_e": ["Rh +0.27"], "dipole_D": 3.4, "symmetry_number": 1}, "CH3CH(CH3)OH": {"spin": "singlet", "reacting_bonds": ["H–O 0.96 Å, order 0.98"], "dipole_D": 1.7, "symmetry_number": 1}, "Rh(CH3CH(CH3)O)(CO)2": {"spin": "singlet", "reacting_bonds": ["Rh–O 1.98 Å, order 0.57"], "charges_e": ["Rh +0.20"], "dipole_D": 2.29, "symmetry_number": 1}, "HCl": {"spin": "singlet", "reacting_bonds": ["H–Cl 1.28 Å, order 0.99"], "dipole_D": 1.26, "symmetry_number": 1}}, "reaction_enthalpy_at_298_K_kJ_mol": {"ωB97M-V": 48.6, "PW6B95-D3(BJ)": 48.7, "PBE0-D3(BJ)": 48.5, "r²SCAN-D4": 36.5, "CCSD(T)": 37.6, "range": "12.2 kJ/mol, 28% of their mean size", "signs": "agree"}, "of_which_zero_point_kJ_mol": -15.6, "reaction_entropy_at_298_K_J_mol_K": -48.1, "ωB97M-V_reaction_free_energy_at_1_bar_kJ_mol": {"100 °C": 66.9, "200 °C": 72.1, "300 °C": 77.3, "400 °C": 82.4}, "paths": [{"whole_spin": "singlet", "tries": 240, "path": "The lowest that one search found. A lower one may exist.", "another_search": "Those tries were in two searches, and the other's path is 0.7 powers of ten slower at 300 °C in ωB97M-V.", "stages": [{"saddle_between": "the reactants' complex and the products' complex, by descents on the potential, whose saddle is like this one", "imaginary_mode_cm-1": "72i", "enthalpy_over_the_free_reactants_at_298_K_kJ_mol": {"ωB97M-V": 20.8, "PW6B95-D3(BJ)": 28.8, "PBE0-D3(BJ)": 20.4, "r²SCAN-D4": 12.1, "CCSD(T)": 18.0, "range": "16.7 kJ/mol, 83% of their mean size", "signs": "agree"}, "of_which_zero_point_kJ_mol": -10.4, "entropy_at_298_K_J_mol_K": -192.5, "parting": ["Rh–Cl 3.59 Å, order 0.09", "H–O 1.24 Å, order 0.37"], "forming": ["Rh–O 2.02 Å, order 0.47", "H–Cl 1.51 Å, order 0.62"], "other_bonds_between_the_two": ["Rh–C 2.38 Å, order 0.20", "Rh–H 2.05 Å, order 0.15"], "charge_on_the_first_reactants_atoms_e": -0.06, "structure_Å": "Rh 0.00 0.00 0.00; C 0.86 1.65 0.21; O 1.38 2.66 0.34; C 1.28 -0.52 -1.25; O 2.05 -0.86 -2.01; Cl 0.93 -3.38 0.79; C -1.76 -0.23 1.59; H -1.76 0.62 0.84; H -2.55 0.09 2.28; H -0.82 -0.26 2.18; C -2.04 -1.57 0.90; H -1.91 -2.38 1.63; C -3.43 -1.64 0.28; H -3.55 -2.59 -0.25; H -3.58 -0.82 -0.44; H -4.21 -1.57 1.06; O -1.05 -1.72 -0.12; H -0.21 -2.56 0.24"}], "lowest_complexes_found": [{"what": "the reactants' complex", "enthalpy_over_the_free_reactants_at_298_K_kJ_mol": {"ωB97M-V": -125.6, "PW6B95-D3(BJ)": -119.3, "PBE0-D3(BJ)": -120.6, "r²SCAN-D4": -127.2, "range": "7.9 kJ/mol, 6% of their mean size", "signs": "agree"}, "entropy_at_298_K_J_mol_K": -183.6, "parting": ["Rh–Cl 2.32 Å, order 0.70", "H–O 0.98 Å, order 0.90"], "forming": ["Rh–O 2.14 Å, order 0.32", "H–Cl 2.30 Å, order 0.09"], "charge_on_the_first_reactants_atoms_e": -0.17}]}], "rates": {"°C": [100, 200, 300, 400], "log10_rate_constant_cm3_per_molecule_and_s": {"ωB97M-V": [-19.6, -18.8, -18.3, -17.9], "PW6B95-D3(BJ)": [-20.6, -19.7, -19.0, -18.6], "PBE0-D3(BJ)": [-19.5, -18.8, -18.3, -17.9], "r²SCAN-D4": [-18.3, -17.8, -17.5, -17.3], "CCSD(T)": [-19.1, -18.5, -18.0, -17.7], "range": [2.3, 1.9, 1.5, 1.3]}, "ωB97M-V_log10_chance_per_collision": [-10.1, -9.4, -8.9, -8.6], "ωB97M-V_limited_at_300_°C_by": "a saddle", "ωB97M-V_tunnelling_factor_at_the_highest_saddle": [1.0, 1.0, 1.0, 1.0]}, "run_times": ["search over shapes, conformers and spins, with the learned potential OrbMol-v2, 4 runs (2 to 16 atoms): 10 to 71 s each on 4 vCPUs (AMD EPYC, Intel Xeon).", "ωB97X-D3(BJ) relaxations and vibrations, and single points in four functionals, in PySCF (6 atoms): 1,873 s on 16 vCPUs (AMD EPYC).", "ωB97X-D3(BJ) relaxations and vibrations, and single points in four functionals, in PySCF, 2 runs (2 to 12 atoms): 8 to 201 s each on 4 vCPUs (AMD EPYC).", "ωB97X-D3(BJ) relaxations and vibrations, and single points in four functionals, in PySCF (16 atoms): 924 s on 8 vCPUs (AMD EPYC).", "search for a reaction's path, with the learned potential OrbMol-v2, 3 runs (18 atoms): 679 to 1,164 s each on 16 vCPUs (AMD EPYC).", "ωB97X-D3(BJ) saddle search and vibrations, and single points in four functionals, in PySCF, 2 runs (18 atoms): 1,459 to 1,941 s each on 8 vCPUs (AMD EPYC, Intel Xeon).", "ωB97X-D3(BJ) relaxation of a complex, its vibrations, and single points in four functionals, in PySCF, 2 runs (18 atoms): 1,662 to 2,207 s each on 8 vCPUs (AMD EPYC).", "CCSD(T) in a triple-zeta basis, and MP2 in that and a quadruple-zeta one, in PySCF, 3 runs (16 to 18 atoms): 7,016 to 11,529 s each on 32 vCPUs (AMD EPYC, Intel Xeon).", "CCSD(T) in a triple-zeta basis, and MP2 in that and a quadruple-zeta one, in PySCF, 2 runs (6 to 12 atoms): 253 to 564 s each on 8 vCPUs (AMD EPYC, Intel Xeon).", "CCSD(T) in a triple-zeta basis, and MP2 in that and a quadruple-zeta one, in PySCF (2 atoms): 4 s on 4 vCPUs (AMD EPYC)."]}